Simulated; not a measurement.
{"material": "Fd-3m TiW(110) [bcc (110)] on P-4m2 AlGaAs₂(112) [zincblende (110)]", "family": "metals on semiconductors and insulators", "design": {"substrate": "AlGaAs2", "film": "TiW", "fit": 1}, "method": "One abrupt interface between two stoichiometric slabs in vacuum, at 0 K, with the film strained to the substrate. Indices are on the axes of each space group's standard setting. Each crystal was relaxed beforehand in r²SCAN+rVV10 in VASP. The learned potential PET-MAD ranked its faces and endings, and with D3 chose the arrangement, and but for magnetic metals and some other magnets set the film's thinning and inner displacements and each slab's far face, which DFT holds as they are. r²SCAN+rVV10 in our DFT code (PAW, 480 eV, dipole correction) relaxed up to 6 Å on each side of the interface, and the same atoms of each slab alone, for up to three pairs of endings. The values are those of the pair with the highest work of separation less the cost of its two cuts, which is the potential's less what the bare slabs gain in DFT. Band edges are those of the unstrained bulk crystals in HSE06, plus any spin–orbit shift from r²SCAN in VASP, lined up by the atoms' potentials in each slab's middle, and followed to the interface along any field there.", "check_against_measurements": {"summary": "The barriers were compared with published measurements on 249 pairs, whatever face was measured and with a pair's two barriers related by its measured gap, and were 0.45 eV off for electrons and 0.53 for holes (root mean square), with the largest misses on wide gaps. Their differences between two substrates under one metal beat predicting none, though for electrons only narrowly without the gaps of over 5 eV, but those between two metals on one substrate didn't: they were 0.44 eV off against 0.38, though 70% of those measured at 0.2 eV or more had the right sign. The works were compared with those of 62 pairs, mostly from liquid drops on ceramics or glass and then raised by 28% (the median by which the solid metals' calculated surface energies exceed their liquids' measured surface tensions), and were 0.76 J/m² too high on average, most of all on nitrides, SiC and diamond, and their differences were worse than predicting none (1.04 against 0.54 J/m²). The dipole is unchecked. Where two metals' barriers were calculated to differ by 0.65 eV or more, the measured difference was typically a third of that, so a ranking of metals is the calculation's, and may not hold in real contacts. The 25 electron barriers that were calculated at 0.6 eV or less, with 1.5 eV or more for holes, were 0.5 eV too low on average. About a fifth of the library was added after this comparison: most of its magnets, ordered alloys and semimetals, every crystal of over 24 atoms, and those with Pr, Nd or a noble gas. Eleven electron barriers with those metals, seven of them Cr's, were then 0.77 eV off, or 0.43 without Cr on BN, which was 2.2 eV too low. Three more were stopped unfinished.", "properties": {"electron barrier": {"bar": "missed, with an error in a change of substrate of 0.63 eV, against a bar of 0.40 and 1.31 for predicting no change", "least_change_taken_as_resolved": "0.65 eV"}, "hole barrier": {"bar": "missed, with an error in a change of substrate of 0.80 eV, against a bar of 0.40 and 1.71 for predicting no change", "least_change_taken_as_resolved": "0.8 eV"}}, "failed": {"a barrier's change between two metals on one substrate": "an error of 0.44 eV, against a bar of 0.40 and 0.38 for predicting no change", "work of separation": "an error in a change of 1.04 J/m², against a bar of 0.45 and 0.54 for predicting no change"}}, "known_limit": "Against measurements of liquid metals on crystals with a gap, this method's works of separation did worse than predicting no change. They are those of ideal, clean faces, and can be many times the measured ones, above all on diamond, SiC and nitrides.", "warnings": ["AlGaAs₂ is a small ordered cell, which stands for a crystal whose mixed atoms are usually disordered. Its gap and band edges may differ from a random one's by a few tenths of an eV.", "TiW is a small ordered cell, which stands for a crystal whose mixed atoms are usually disordered.", "Nothing tests how far the two crystals would react in time, or whether this interface could be grown. Other faces, endings or oxygen contents can give very different values."], "substrate": {"formula": "AlGaAs2", "space_group": "P-4m2", "lattice_lengths_A": [3.996, 3.996, 5.672], "face": "(112)", "cells_in_the_ending": 1, "outer_planes_before_relaxing": "AlGaAs₂, AlGaAs₂ at 2.0 Å", "on_the_relaxed_bare_face": "each element's outermost atom lies at a depth of 0.0 Å for As, 0.7 Å for Ga and 0.7 Å for Al", "hse06_gap_eV": 1.75, "r2scan_rvv10_gap_without_spin_orbit_coupling_eV": 1.46, "spin_orbit_coupling_included": true, "bare_ionisation_energy_eV": 5.47, "bare_electron_affinity_eV": 3.72}, "film": {"formula": "TiW", "space_group": "Fd-3m", "lattice_lengths_A": [6.341, 6.341, 6.341], "face": "(110)", "cells_in_the_ending": 1, "outer_planes_before_relaxing": "Ti₂W₂, Ti₂W₂ at 2.2 Å", "on_the_relaxed_bare_face": "each element's outermost atom lies at a depth of 0.0 Å for Ti and 0.2 Å for W", "note": "The lattice lengths are the unstrained crystal's, and the bare levels the strained film's.", "bare_work_function_eV": 4.58}, "fit": "3 cells of TiW(110) on 2 of AlGaAs₂(112), with [1-1-2] along [11-1], in 90.5 Å² and 160 atoms; the film is strained by +3.1% and +2.9% in the plane and −3.3% along its normal", "values": {"electron_barrier_eV": 0.75, "hole_barrier_eV": 1.0, "work_of_separation_J_per_m2": 2.66, "shortest_distance_across_A": 2.51, "interface_dipole_eV": 0.12}, "standard_errors": {}, "definitions": {"electron_barrier_eV": "The substrate's conduction edge less the Fermi level.", "hole_barrier_eV": "The Fermi level less the substrate's valence edge.", "work_of_separation_J_per_m2": "The energy to part the interface into two relaxed slabs, with the film still strained.", "shortest_distance_across_A": "The shortest distance between an atom of the substrate and one of the film.", "interface_dipole_eV": "How far joining raises the film's levels against the substrate's, from where a common vacuum level puts them."}, "search": ["the learned potential PET-MAD, with D3's dispersion, relaxed 32 placings, and has a work of separation of 2.76 J/m² for this one", "AlGaAs₂ ends, before relaxing and in one cell of its face, in AlGaAs₂, AlGaAs₂ at 2.0 Å", "TiW ends, before relaxing and in one cell of its face, in Ti₂W₂, Ti₂W₂ at 2.2 Å", "AlGaAs₂'s indices are on its ordered cell's axes, and its (112) is the (110) face of its parent zincblende", "TiW's indices are on its ordered cell's axes, and its (110) is the (110) face of its parent bcc"], "other_endings": [], "bonding": "shortest distance across 2.51 Å (Ti–Ga, the film's atom first); contacts within 1.17 times their covalent radii and 0.7 Å of both atoms' shortest: Ti–Ga 4.4 per nm² at 2.51–3.21 Å, Ti–As 6.6 per nm² at 2.54–2.64 Å, W–Ga 4.4 per nm² at 2.55–2.96 Å, W–As 6.6 per nm² at 2.57–2.70 Å, W–Al 4.4 per nm² at 2.64–3.16 Å, Ti–Al 4.4 per nm² at 2.69–3.02 Å", "structure": {"cell_A": [[0.0, 8.007, 0.0], [-11.302, 0.0, 0.0], [0.0, 0.0, 48.0]], "symbols": "As Ga Al As As Ga Al As As Ga Al As As Ga Al As As Ga Al As As Ga Al As As Ga Al As As Ga Al As As Ga Al As As Ga Al As As Ga Al As As Ga Al As As Ga Al As As Ga Al As As Ga Al As As Ga Al As As Ga Al As As Ga Al As As Ga Al As As Ga Al As As Ga Al As As Ga Al As Ti Ti W W Ti Ti W W Ti Ti W W Ti Ti W W Ti Ti W W Ti Ti W W Ti Ti W W Ti Ti W W Ti Ti W W Ti Ti W W Ti Ti W W Ti Ti W W Ti Ti W W Ti Ti W W Ti Ti W W Ti Ti W W Ti Ti W W Ti Ti W W", "substrate_atoms": 88, "positions_from_the_learned_potential_A": [[-1.61, 1.96, 7.41], [-6.07, 3.95, 8.1], [-6.07, 7.97, 8.09], [-1.58, 5.96, 7.42], [-4.23, 7.96, 9.66], [-2.81, 1.95, 9.57], [-2.81, 5.96, 9.55], [-4.23, 3.96, 9.67], [-1.45, 5.95, 11.62], [-5.67, 7.95, 11.67], [-5.66, 3.96, 11.67], [-1.43, 1.96, 11.64], [-4.24, 3.95, 13.65], [-2.83, 5.95, 13.65], [-2.83, 1.95, 13.65], [-4.24, 7.96, 13.65], [-1.41, 1.96, 15.65], [-5.65, 3.96, 15.65], [-5.65, 7.96, 15.65], [-1.41, 5.96, 15.65], [-4.24, 7.97, 17.65], [-2.83, 1.96, 17.65], [-2.83, 5.97, 17.65], [-4.24, 3.97, 17.65], [-1.41, 5.97, 19.65], [-5.65, 7.98, 19.65], [-5.65, 3.97, 19.65], [-1.41, 1.97, 19.66], [-4.24, 3.98, 21.65], [-2.83, 5.98, 21.66], [-2.83, 1.98, 21.66], [-4.24, 7.99, 21.66], [-1.36, 1.99, 23.61], [-5.65, 4.01, 23.63], [-5.66, 7.92, 23.64], [-1.45, 5.96, 23.69], [-4.11, 7.92, 25.55], [-2.9, 2.03, 25.44], [-2.72, 5.88, 25.79], [-4.35, 3.98, 25.69], [-1.18, 5.81, 27.79], [-4.93, 0.16, 27.77], [-5.27, 2.97, 27.77], [-2.2, 2.33, 27.79], [-7.26, 1.96, 7.41], [-0.42, 3.95, 8.1], [-0.42, 7.97, 8.09], [-7.23, 5.96, 7.42], [-9.88, 7.96, 9.66], [-8.46, 1.95, 9.57], [-8.46, 5.96, 9.55], [-9.88, 3.96, 9.67], [-7.1, 5.95, 11.62], [-0.02, 7.95, 11.67], [-0.01, 3.96, 11.67], [-7.08, 1.96, 11.64], [-9.89, 3.95, 13.65], [-8.48, 5.95, 13.65], [-8.48, 1.95, 13.65], [-9.89, 7.96, 13.65], [-7.06, 1.96, 15.65], [-11.3, 3.96, 15.65], [0.0, 7.96, 15.65], [-7.06, 5.96, 15.65], [-9.89, 7.97, 17.65], [-8.48, 1.96, 17.65], [-8.48, 5.97, 17.65], [-9.89, 3.97, 17.65], [-7.06, 5.97, 19.65], [0.0, 7.98, 19.65], [-11.3, 3.97, 19.65], [-7.06, 1.97, 19.66], [-9.89, 3.98, 21.65], [-8.48, 5.98, 21.66], [-8.48, 1.98, 21.66], [-9.89, 7.99, 21.66], [-6.99, 1.97, 23.62], [-0.0, 4.02, 23.63], [-0.03, 7.95, 23.63], [-7.1, 5.95, 23.69], [-9.8, 0.0, 25.53], [-8.52, 2.08, 25.46], [-8.45, 5.98, 25.74], [-10.01, 3.99, 25.69], [-7.15, 6.17, 27.83], [-10.38, 0.1, 27.83], [-11.06, 2.9, 27.69], [-7.84, 2.49, 27.79], [-7.4, 0.23, 40.58], [-10.27, 0.18, 40.59], [-0.82, 5.55, 40.43], [-9.32, 5.52, 40.43], [-11.2, 6.87, 38.4], [-10.24, 4.22, 38.39], [-8.37, 6.87, 38.44], [-9.3, 1.54, 38.44], [-7.43, 0.2, 36.23], [-10.25, 0.21, 36.23], [-0.84, 5.54, 36.23], [-9.31, 5.55, 36.23], [-11.21, 6.87, 34.08], [-10.25, 4.22, 34.06], [-8.38, 6.88, 34.07], [-9.3, 1.56, 34.07], [-7.44, 0.2, 31.89], [-10.26, 0.24, 31.94], [-0.85, 5.53, 31.9], [-9.33, 5.55, 31.89], [-0.0, 6.88, 29.8], [-10.2, 4.34, 29.76], [-8.53, 6.96, 29.82], [-9.31, 1.6, 29.71], [-11.17, 2.9, 40.58], [-2.73, 2.85, 40.59], [-4.58, 0.21, 40.43], [-1.78, 0.18, 40.43], [-3.67, 1.53, 38.4], [-2.71, 6.89, 38.39], [-0.83, 1.54, 38.44], [-1.77, 4.21, 38.44], [-11.2, 2.87, 36.23], [-2.72, 2.88, 36.23], [-4.6, 0.2, 36.23], [-1.77, 0.21, 36.23], [-3.66, 1.53, 34.07], [-2.72, 6.88, 34.06], [-0.83, 1.53, 34.06], [-1.77, 4.21, 34.07], [-11.17, 2.89, 31.9], [-2.7, 2.85, 31.9], [-4.61, 0.19, 31.89], [-1.78, 0.19, 31.86], [-3.64, 1.53, 29.69], [-2.82, 6.8, 29.64], [-0.76, 1.52, 29.78], [-1.73, 4.16, 29.7], [-3.64, 5.57, 40.58], [-6.5, 5.51, 40.59], [-8.35, 2.88, 40.43], [-5.55, 2.85, 40.43], [-7.43, 4.2, 38.4], [-6.48, 1.55, 38.39], [-4.6, 4.2, 38.44], [-5.54, 6.88, 38.44], [-3.66, 5.54, 36.23], [-6.48, 5.55, 36.23], [-8.37, 2.87, 36.23], [-5.54, 2.88, 36.23], [-7.43, 4.2, 34.06], [-6.48, 1.54, 34.05], [-4.61, 4.19, 34.09], [-5.54, 6.89, 34.08], [-3.65, 5.53, 31.93], [-6.51, 5.53, 31.92], [-8.35, 2.89, 31.85], [-5.53, 2.88, 31.89], [-7.34, 4.25, 29.6], [-6.45, 1.46, 29.72], [-4.52, 4.27, 29.93], [-5.58, 6.8, 29.81]], "relaxed_positions_A": [[-1.61, 1.96, 7.41], [-6.07, 3.95, 8.1], [-6.07, 7.97, 8.09], [-1.58, 5.96, 7.42], [-4.23, 7.96, 9.66], [-2.81, 1.95, 9.57], [-2.81, 5.96, 9.55], [-4.23, 3.96, 9.67], [-1.45, 5.95, 11.62], [-5.67, 7.95, 11.67], [-5.66, 3.96, 11.67], [-1.43, 1.96, 11.64], [-4.24, 3.95, 13.65], [-2.83, 5.95, 13.65], [-2.83, 1.95, 13.65], [-4.24, 7.96, 13.65], [-1.41, 1.96, 15.65], [-5.65, 3.96, 15.65], [-5.65, 7.96, 15.65], [-1.41, 5.96, 15.65], [-4.24, 7.97, 17.65], [-2.83, 1.96, 17.65], [-2.83, 5.97, 17.65], [-4.24, 3.97, 17.65], [-1.41, 5.97, 19.65], [-5.65, 7.98, 19.65], [-5.65, 3.97, 19.65], [-1.41, 1.97, 19.66], [-4.24, 3.98, 21.65], [-2.83, 5.98, 21.66], [-2.83, 1.98, 21.66], [-4.24, 7.99, 21.66], [-1.35, 1.99, 23.61], [-5.65, 4.01, 23.64], [-5.66, 7.92, 23.66], [-1.46, 5.96, 23.69], [-4.1, 7.91, 25.54], [-2.89, 2.03, 25.46], [-2.71, 5.88, 25.84], [-4.34, 3.98, 25.7], [-1.17, 5.87, 27.8], [-4.97, 0.2, 27.75], [-5.29, 3.0, 27.79], [-2.17, 2.29, 27.81], [-7.26, 1.96, 7.41], [-0.42, 3.95, 8.1], [-0.42, 7.97, 8.09], [-7.23, 5.96, 7.42], [-9.88, 7.96, 9.66], [-8.46, 1.95, 9.57], [-8.46, 5.96, 9.55], [-9.88, 3.96, 9.67], [-7.1, 5.95, 11.62], [-0.02, 7.95, 11.67], [-0.01, 3.96, 11.67], [-7.08, 1.96, 11.64], [-9.89, 3.95, 13.65], [-8.48, 5.95, 13.65], [-8.48, 1.95, 13.65], [-9.89, 7.96, 13.65], [-7.06, 1.96, 15.65], [-11.3, 3.96, 15.65], [0.0, 7.96, 15.65], [-7.06, 5.96, 15.65], [-9.89, 7.97, 17.65], [-8.48, 1.96, 17.65], [-8.48, 5.97, 17.65], [-9.89, 3.97, 17.65], [-7.06, 5.97, 19.65], [0.0, 7.98, 19.65], [-11.3, 3.97, 19.65], [-7.06, 1.97, 19.66], [-9.89, 3.98, 21.65], [-8.48, 5.98, 21.66], [-8.48, 1.98, 21.66], [-9.89, 7.99, 21.66], [-6.98, 1.97, 23.62], [-0.01, 4.03, 23.63], [-0.03, 7.95, 23.64], [-7.11, 5.95, 23.69], [-9.79, -0.02, 25.52], [-8.51, 2.06, 25.47], [-8.45, 5.95, 25.77], [-10.01, 3.97, 25.69], [-7.12, 6.2, 27.84], [-10.4, 0.12, 27.83], [-11.02, 2.87, 27.71], [-7.82, 2.48, 27.8], [-7.41, 0.23, 40.58], [-10.27, 0.18, 40.59], [-0.82, 5.55, 40.43], [-9.32, 5.52, 40.43], [-11.21, 6.87, 38.4], [-10.25, 4.22, 38.39], [-8.38, 6.87, 38.44], [-9.31, 1.54, 38.44], [-7.43, 0.21, 36.23], [-10.26, 0.21, 36.23], [-0.84, 5.54, 36.23], [-9.31, 5.55, 36.23], [-11.2, 6.88, 34.07], [-10.25, 4.22, 34.06], [-8.39, 6.88, 34.08], [-9.3, 1.56, 34.08], [-7.43, 0.2, 31.9], [-10.25, 0.25, 31.93], [-0.87, 5.52, 31.9], [-9.32, 5.57, 31.91], [0.02, 6.89, 29.83], [-10.23, 4.31, 29.84], [-8.54, 6.99, 29.83], [-9.3, 1.59, 29.73], [-11.18, 2.9, 40.58], [-2.74, 2.85, 40.59], [-4.59, 0.21, 40.43], [-1.79, 0.19, 40.43], [-3.67, 1.53, 38.4], [-2.72, 6.89, 38.39], [-0.84, 1.54, 38.44], [-1.78, 4.21, 38.44], [-11.2, 2.87, 36.23], [-2.72, 2.88, 36.23], [-4.61, 0.2, 36.23], [-1.78, 0.21, 36.23], [-3.66, 1.53, 34.06], [-2.71, 6.9, 34.06], [-0.83, 1.53, 34.07], [-1.78, 4.23, 34.09], [-11.2, 2.87, 31.9], [-2.7, 2.89, 31.9], [-4.6, 0.2, 31.9], [-1.79, 0.21, 31.88], [-3.66, 1.56, 29.74], [-2.8, 6.81, 29.66], [-0.75, 1.49, 29.81], [-1.78, 4.18, 29.71], [-3.64, 5.57, 40.58], [-6.5, 5.52, 40.59], [-8.36, 2.88, 40.43], [-5.56, 2.85, 40.43], [-7.44, 4.2, 38.4], [-6.48, 1.55, 38.39], [-4.61, 4.21, 38.44], [-5.54, 6.88, 38.44], [-3.67, 5.54, 36.23], [-6.49, 5.55, 36.23], [-8.38, 2.87, 36.23], [-5.55, 2.88, 36.23], [-7.43, 4.2, 34.07], [-6.49, 1.54, 34.06], [-4.61, 4.19, 34.1], [-5.54, 6.9, 34.09], [-3.66, 5.55, 31.96], [-6.51, 5.51, 31.92], [-8.34, 2.89, 31.86], [-5.54, 2.88, 31.91], [-7.34, 4.28, 29.62], [-6.46, 1.44, 29.71], [-4.52, 4.3, 29.96], [-5.54, 6.83, 29.82]], "largest_force_eV_per_A": 0.053}, "run_times": ["structure search with the learned potential PET-MAD and D3 (160 atoms): 309 s on 16 vCPUs (Intel Xeon).", "r²SCAN+rVV10 potentials and edges of a bulk crystal in our DFT code (4 atoms): 7 s on 16 vCPUs (Intel Xeon).", "HSE06 band edges of a bulk crystal in our DFT code (4 atoms): 9 s on 16 vCPUs (AMD EPYC).", "r²SCAN+rVV10 relaxation of a slab in our DFT code, 3 runs (72 to 160 atoms): 97 to 654 s each on 16 vCPUs (AMD EPYC, Intel Xeon).", "r²SCAN+rVV10 single point of a slab in our DFT code (160 atoms): 524 s on 60 vCPUs (Intel Xeon).", "r²SCAN+rVV10 single point of a slab in our DFT code, 2 runs (72 to 88 atoms): 191 to 336 s each on 16 vCPUs (Intel Xeon)."]}